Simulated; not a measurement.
{"formula": "Na2SnH2F8", "space_group": "C2/m", "property": "orbital make-up of the electronic states", "method": {"name": "r²SCAN, with Löwdin's projections of the states", "program": "our DFT code", "known_error": "In our tests on 61 crystals, our DFT code and VASP agreed within 0.05 eV on a centre and 1 point on a share nine times in ten, but another choice of orbitals often changes a share by 10 to 60% of itself, and typically moves a centre by 0.1 eV, or by 0.3 for an early metal's d and 0.7 for a metal's p."}, "notes": ["Our DFT code projects the states on free atoms' orbitals, made orthogonal by Löwdin's method, and our own script averages over energy, so counts and shares are approximate.", "A shell's centre is the mean energy of the middle 80% of its filled states, over all its element's atoms, and its marks are the means around their 10% and 90% points. Its count includes its share of the bonds, so a formally empty shell has one too.", "What a shell has below the lowest energy that is counted, as in the 2s bands of N, O and F, is left out, so its count can be short.", "Energies are from the valence-band top, and states are counted down to −12 eV, or −17 for Sn 5s. A shell may have gaps between its marks, so its centre is a mean and needn't be a level. Weight in a distant band can pull a mark far out, and the centre too.", "The shares of the highest filled and the lowest empty state are means over any states that are degenerate with them. Those within 0.3 eV can differ, since a flatter band nearby can outweigh that state.", "These states are calculated without spin–orbit coupling, which would split Sn 5p.", "The remaining notes are on the crystal's structure and ground state.", "The gap of a halide in r²SCAN is typically 25 to 35% too narrow, by our tests."], "caution": "Some of these results are doubtful; see the notes after them.", "values": {"filled_shells": {"Sn 5s": {"electrons_per_atom": 0.5, "centre_eV": -5.04, "lower_mark_eV": -5.6, "upper_mark_eV": -4.3}, "Sn 5p": {"electrons_per_atom": 0.7, "centre_eV": -2.65, "lower_mark_eV": -3.4, "upper_mark_eV": -1.7}, "H 1s": {"electrons_per_atom": 0.3, "centre_eV": -5.11, "lower_mark_eV": -5.6, "upper_mark_eV": -4.0}, "F 2p": {"electrons_per_atom": 5.6, "centre_eV": -1.25, "lower_mark_eV": -3.8, "upper_mark_eV": -0.4}}, "shares_within_0.3_eV_of_the_valence_band_top_percent": {"F 2p": 100}, "shares_within_0.3_eV_of_the_conduction_band_bottom_percent": {"Sn 5s": 36, "F 2p": 18, "H 1s": 3, "the rest": 42}, "shares_of_the_highest_filled_state_percent": {"F 2p": 100}, "shares_of_the_lowest_empty_state_percent": {"Sn 5s": 34, "F 2p": 16, "H 1s": 3, "the rest": 47}}, "structure": {"cell": {"a": 7.354, "b": 8.196, "c": 5.535, "beta": 114.39}, "sites": [["Na", "4g", 0, 0.2701, 0], ["Sn", "2c", 0, 0, 0.5], ["H", "4i", 0.3555, 0, 0.2736], ["F", "4i", 0.1513, 0, 0.2718], ["F", "4i", 0.4725, 0, 0.2369], ["F", "8j", 0.1664, 0.1704, 0.7393]], "relaxed_in": "r²SCAN", "starting_structure": "a guess, made by putting other elements into another crystal's structure, and relaxing or resizing it with learned potentials"}, "ground_state": {"method": "r²SCAN", "program": "our DFT code", "energy_above_hull_meV_per_atom": 0, "magnetic_order": "none"}, "notes_on_the_results": {"notes": ["The rest of the states lies in shells that aren't named, such as most elements' outer s, or in no orbital, as between the atoms. At the conduction-band bottom it is so large that the named shells are a poor description. Most metals' empty p shells aren't projected on, so their neighbours' counts and shares take in part of that weight."]}, "run_times": {"this_property": ["Our DFT code, r²SCAN single point with density of states (13 atoms, 5×5×5 k-mesh, 11×11×11 k-mesh for the density of states): 23 s on 16 vCPUs (Intel Xeon)."]}}